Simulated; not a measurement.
{"property": "how strain changes a point defect's energies", "host": "α-Al2O3", "formula": "Al2O3", "defect": "N on a site of O paired with a vacancy of Al", "symbol": "N_O–v_Al", "method": "Plane-wave PAW DFT, in a supercell of 190 sites with one k-point away from Γ, Gaussian smearing of 0.01 eV and no symmetry, at 0 K and without vibrations, dispersion or spin–orbit coupling. Each charge starts from its own lowest site, structure and spin, which a search of many sites, rebonded shapes and random moves had found in r²SCAN and HSE06, without strain and with an older build. HSE06 relaxed the atoms to 0.005 eV/Å without strain, and to 0.01 at each strain of the series. DD-r²SCAN and r²SCAN each moved the atoms again, without strain. Each method has its own lattice and elastic constants, and its cutoff's middle is 510 eV in HSE06, 570 eV in DD-r²SCAN and 570 eV in r²SCAN. DD-r²SCAN is a dielectric-dependent global hybrid on r²SCAN, whose 32.2% of exact exchange is the inverse of r²SCAN's optical permittivity. G₀W₀ gives only the slope of the host's gap, on r²SCAN's orbitals and lattice and among 4×4×4 k-points. Each relaxed cell was searched for lower electronic states, with an open shell's net spin held. A strained one starts from the unstrained structure and magnetic order, so another form may come lower under strain. Dipoles come from the stress less the perfect supercell's, averaged over the defect's own symmetry. Charged formation energies have Kumagai and Oba's correction, with r²SCAN's static permittivity and its slope in the strain. Their dipoles take the band edge's own slope, in place of the program's estimated offset.", "known_error": "Against measurements, and as a share of their mean size, HSE06 missed the volumes of 12 dopants in Si, Ge, GaAs and diamond by 20% on average, the pressure shifts of 16 levels in Si, Ge, GaAs and InP by 19%, and the traceless dipoles of 6 defects in Si and diamond by 26%, with every clear sign right. Most of those levels' shifts are largely the band's own. No other host was checked, and so no oxide or nitride.", "definitions": "Strain and stress are positive in tension. The conventional cell's a lies along x and its b in the plane of x and y, and tensors are listed as xx, yy, zz, yz, xz and xy. The elastic dipole is minus the formation energy's slope in the strain, with the atoms' chemical potentials fixed. The relaxation volume is that energy's slope in the pressure, where 1 Å³ is 6.24 meV/GPa. It's the crystal's change of volume at a fixed number of sites. An atom's listed neighbours are only its nearest, and may leave out bonds that are over about a tenth longer. So these volumes and the series leave out the new site that a vacancy's atom may take elsewhere, which its formation volume and enthalpy would include. A charged defect's values depend on where its electrons go, and have the Fermi level tied to the valence band's top unless they name the conduction band. Where a strain splits either edge, dipoles and slopes take its mean, while the series takes the highest valence state and the lowest conduction one. Under biaxial strain the crystal is a film on the named plane with a free face, and under uniaxial stress a bar along the named direction with free sides, both by linear elasticity. Slopes are for the printed orientation under each equivalent plane or direction. The series takes at each sign the one that lowers the energy most, as if the defect could turn. Each charge is oriented and turned by itself, so the difference of two charges' printed slopes needn't be a level's. The values hold only for the printed form and its copies under the host's symmetry. Any form on an unlike site or along an unlike bond wasn't strained, though it can lie close in energy and have slopes of the other sign.", "notes": ["By the search it can also take the charge -4, 0, +1, +2 and +4, at which it wasn't strained.", "All the methods share a supercell and k-point that needn't have the host's symmetry. Where an unpaired electron has nearly equal orbitals to choose from, that can pick one or turn the dipole."], "host_crystal": {"space_group": "R-3c", "a_b_c_Å": {"HSE06": [4.753, 4.753, 12.98], "DD-r²SCAN": [4.719, 4.719, 12.89], "r²SCAN": [4.759, 4.759, 12.996]}, "volume_per_atom_Å3": {"HSE06": 8.46, "DD-r²SCAN": 8.29, "r²SCAN": 8.5}, "bulk_modulus_GPa": {"HSE06": 258, "DD-r²SCAN": 277, "r²SCAN": 255}, "elastic_constants_in_HSE06_GPa": {"C11": 500, "C12": 166, "C13": 121, "C14": 21, "C24": -21, "C33": 503, "C44": 150, "C56": 21, "C66": 167}, "band_gap_eV": {"HSE06": 8.17, "DD-r²SCAN": 10.51, "r²SCAN": 7.15}, "gap_under_pressure_meV_per_GPa": {"HSE06": 51.3, "DD-r²SCAN": 50.2, "r²SCAN": 49.6, "G₀W₀": 56.8}, "dipole_to_add_per_unit_charge_for_the_conduction_band_in_HSE06_eV": [17.6, 17.6, 5.3, 0.0, 0.0, 0.0]}, "states": [{"charge": -1, "net_spin_μB": 1, "structure_in_HSE06": {"point_group_within_0.04_Å": "1", "in_words": "One N lies between the sites, with 1 O at 1.41 Å and 2 Al at 2.00 to 2.01 Å. A site of Al, which in the perfect crystal has 6 neighbours at a mean 1.91 Å, is empty, with 1 O at 1.80 Å and 4 O at 1.99 to 2.20 Å from its middle. A site of O, which in the perfect crystal has 4 neighbours at a mean 1.91 Å, is empty, with 3 Al at 1.92 to 2.10 Å from its middle. The host's other largest moves are O by 0.54 Å. The largest moments, in μB, are 0.73 on N and 0.11 on O.", "nearest_atoms_Å": ["N 0.01 -0.57 -0.17", "O 0.91 -0.51 -1.26", "Al 0.58 -1.79 1.32", "Al -1.83 -0.30 -0.93", "O -0.30 2.58 0.55", "O 2.27 0.80 0.60", "O 1.21 2.25 -1.79", "Al -2.04 -0.39 1.90", "O -1.13 1.02 -1.86"]}, "Bader_charges_and_volumes_in_HSE06": "N -0.67 e and 11.8 Å³; the perfect host's Al +2.59 e and 3.1 Å³; the perfect host's O -1.72 e and 12.0 Å³", "elastic_dipole_eV": {"HSE06": [12.3, 8.2, -0.2, 0.3, 6.5, -3.2], "DD-r²SCAN": [12.6, 8.2, -0.6, 0.3, 6.8, -3.4], "r²SCAN": [11.9, 7.6, -0.8, 0.3, 6.4, -3.2]}, "relaxation_volume_Å3": {"HSE06": 4.1, "DD-r²SCAN": 3.8, "r²SCAN": 3.8}, "relaxation_volume_with_the_Fermi_level_at_the_conduction_band_Å3": {"HSE06": -4.1, "DD-r²SCAN": -4.3, "r²SCAN": -4.2}, "slopes_of_the_formation_energy": {"meV_per_%_of_biaxial_strain": {"(0 0 1)": {"HSE06": -206, "DD-r²SCAN": -211, "r²SCAN": -199}}, "meV_per_%_of_strain_under_uniaxial_stress": {"[1 0 0]": {"HSE06": -98, "DD-r²SCAN": -103, "r²SCAN": -97}, "[0 1 0]": {"HSE06": -105, "DD-r²SCAN": -109, "r²SCAN": -103}, "[1 1 0]": {"HSE06": -13, "DD-r²SCAN": -12, "r²SCAN": -10}}}}, {"charge": -3, "net_spin_μB": 1, "structure_in_HSE06": {"point_group_within_0.04_Å": "1", "in_words": "One N has 3 Al at 1.82 to 1.89 Å, and lies 0.15 Å from a site of O, which in the perfect crystal has 4 neighbours at a mean 1.91 Å. One Al lies between the sites, with 6 O at 1.91 to 1.92 Å. A site of Al, which in the perfect crystal has 6 neighbours at a mean 1.91 Å, is empty, with 3 O at 1.91 Å and 3 O at 2.10 Å from its middle. A site of Al, which in the perfect crystal has 6 neighbours at a mean 1.91 Å, is empty, with 3 O at 1.90 to 1.93 Å, 2 O at 2.11 to 2.14 Å and 1 N at 2.11 Å from its middle. The largest moments, in μB, are 0.75 on N.", "nearest_atoms_Å": ["N 0.57 1.01 -2.52", "Al -0.19 -0.33 0.84", "Al -0.20 2.32 -1.51", "Al 2.23 1.03 -3.28", "Al -0.20 -0.36 -3.55", "O 1.46 -0.44 -0.14", "O 0.74 1.03 1.81", "O -1.11 -1.71 -0.13", "O -1.84 -0.22 1.81", "O -0.92 1.16 -0.11", "O 0.54 -1.82 1.80", "O -0.97 -1.67 4.19", "O 1.35 -0.35 4.19", "O -0.95 1.00 4.20", "O 0.57 -1.69 -2.52", "O -1.76 -0.35 -2.53"]}, "Bader_charges_and_volumes_in_HSE06": "N -1.68 e and 13.8 Å³; Al +2.58 e and 3.2 Å³", "elastic_dipole_eV": {"HSE06": [21.9, 20.8, 2.2, 1.6, -0.4, -0.8], "DD-r²SCAN": [22.6, 21.5, 2.1, 1.8, -0.4, -0.8], "r²SCAN": [21.3, 20.1, 0.9, 1.7, -0.3, -0.8]}, "relaxation_volume_Å3": {"HSE06": 9.0, "DD-r²SCAN": 8.7, "r²SCAN": 8.6}, "relaxation_volume_with_the_Fermi_level_at_the_conduction_band_Å3": {"HSE06": -15.6, "DD-r²SCAN": -15.5, "r²SCAN": -15.3}, "slopes_of_the_formation_energy": {"meV_per_%_of_biaxial_strain": {"(0 0 1)": {"HSE06": -417, "DD-r²SCAN": -431, "r²SCAN": -410}}, "meV_per_%_of_strain_under_uniaxial_stress": {"[1 0 0]": {"HSE06": -150, "DD-r²SCAN": -156, "r²SCAN": -149}, "[0 1 0]": {"HSE06": -152, "DD-r²SCAN": -159, "r²SCAN": -151}, "[1 1 0]": {"HSE06": -136, "DD-r²SCAN": -142, "r²SCAN": -134}}}}], "levels": [{"transition": "(-1/-3)", "notes": ["These charges' lowest forms are different centres, on unlike sites, along unlike axes or with their parts exchanged. So this level and its shifts hold only if the defect can move from one to the other."], "above_the_valence_band_eV": {"HSE06": 3.01, "DD-r²SCAN": 4.0, "r²SCAN": 2.12}, "growth_of_its_distance_from_the_valence_band_meV_per_GPa": {"HSE06": 15, "DD-r²SCAN": 15, "r²SCAN": 15}, "growth_of_its_distance_from_the_conduction_band_meV_per_GPa": {"HSE06": 36, "DD-r²SCAN": 35, "r²SCAN": 35}}], "agreement_of_the_methods": "Each of the defect's volumes and slopes has 3 methods. Of the 14 that aren't close to zero, they agree on every sign, and their range is a median 5% of the largest size. They agree on the order of the charges' volumes.", "series_in_HSE06": {"hydrostatic_pressure": {"volume_change_%": [-1.5, 0.0, 1.5], "pressure_GPa": [3.99, 0.0, -3.74], "band_gap_eV": [8.369, 8.17, 7.973], "charge_-1": {"change_in_formation_energy_meV": [90, 0, -105], "mean_distance_from_N_to_its_1_nearest_O_Å": [1.411, 1.412, 1.412], "mean_distance_from_an_empty_site_of_Al_to_its_neighbours_less_any_that_has_left_its_site_Å": [2.004, 2.023, 2.042]}, "charge_-3": {"change_in_formation_energy_meV": [205, 0, -219], "mean_distance_from_N_to_its_3_nearest_Al_Å": [1.838, 1.846, 1.854], "mean_distance_from_an_empty_site_of_Al_to_its_neighbours_less_any_that_has_left_its_site_Å": [1.996, 2.011, 2.026]}, "(-1/-3)_between_different_centres_above_the_valence_band_eV": [3.073, 3.015, 2.958]}, "biaxial_strain_on_(0 0 1)": {"strain_%": [-2.0, -1.0, 0.0, 1.0, 2.0], "stress_GPa": [-13.01, -6.29, 0.0, 5.88, 11.37], "volume_change_per_unit_strain": 1.52, "band_gap_eV": [8.594, 8.408, 8.17, 7.843, 7.519], "rise_of_the_valence_top_beyond_its_mean_slope_meV": [222, 88, 0, -2, -6], "charge_-1": {"change_in_formation_energy_meV": [114, 99, 0, -221, -474], "mean_distance_from_N_to_its_1_nearest_O_Å": [1.407, 1.41, 1.412, 1.412, 1.413], "mean_distance_from_an_empty_site_of_Al_to_its_neighbours_less_any_that_has_left_its_site_Å": [1.983, 2.003, 2.023, 2.043, 2.063]}, "charge_-3": {"change_in_formation_energy_meV": [93, 133, 0, -420, -856], "mean_distance_from_N_to_its_3_nearest_Al_Å": [1.826, 1.836, 1.846, 1.856, 1.866], "mean_distance_from_an_empty_site_of_Al_to_its_neighbours_less_any_that_has_left_its_site_Å": [1.986, 1.998, 2.011, 2.024, 2.037]}, "(-1/-3)_between_different_centres_above_the_valence_band_eV": [3.005, 3.032, 3.015, 2.916, 2.824]}, "uniaxial_stress_along_[1 0 0]_unless_another_is_named": {"strain_%": [-1.0, 0.0, 1.0], "stress_GPa": [-4.3, 0.0, 4.23], "volume_change_per_unit_strain": 0.53, "band_gap_eV": [8.242, 8.17, 8.053], "rise_of_the_valence_top_beyond_its_mean_slope_meV": [40, 0, 0], "charge_-1": {"direction": ["[1 1 0]", null, "[0 1 0]"], "change_in_formation_energy_meV": [-33, 0, -113], "mean_distance_from_N_to_its_1_nearest_O_Å": [1.412, 1.412, 1.413], "mean_distance_from_an_empty_site_of_Al_to_its_neighbours_less_any_that_has_left_its_site_Å": [2.018, 2.023, 2.034]}, "charge_-3": {"direction": ["[1 1 0]", null, "[0 1 0]"], "change_in_formation_energy_meV": [8, 0, -154], "mean_distance_from_N_to_its_3_nearest_Al_Å": [1.843, 1.846, 1.85], "mean_distance_from_an_empty_site_of_Al_to_its_neighbours_less_any_that_has_left_its_site_Å": [2.006, 2.011, 2.016]}, "(-1/-3)_between_different_centres_above_the_valence_band_eV": [3.035, 3.015, 2.994]}}, "run_times": ["HSE06 relaxation and search for lower states of the perfect supercell, in the DFT code (190 atoms): 35 s on one H200.", "HSE06 relaxation and search for lower states, in the DFT code, 2 runs (189 atoms): 24 to 31 s each on one H200.", "HSE06 relaxations and searches for lower states under strain of the perfect supercell, in the DFT code (190 atoms): 43 s on one H100.", "HSE06 relaxations and searches for lower states under strain of the perfect supercell, in the DFT code, 3 runs (190 atoms): 38 to 74 s each on one H200.", "HSE06 relaxations and searches for lower states under strain, in the DFT code, 2 runs (189 atoms): 141 to 152 s each on one H200.", "DD-r²SCAN relaxation and search for lower states of the perfect supercell, in the DFT code (190 atoms): 36 s on one H200.", "DD-r²SCAN relaxation and search for lower states, in the DFT code, 2 runs (189 atoms): 36 to 42 s each on one H200.", "r²SCAN relaxation and search for lower states of the perfect supercell, in the DFT code (190 atoms): 118 s on 8 vCPUs (AMD EPYC).", "r²SCAN relaxation and search for lower states, in the DFT code, 2 runs (189 atoms): 258 to 323 s each on 8 vCPUs (Intel Xeon)."]}